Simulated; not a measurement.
{"title": "Ordered monolayers of R–SH (R = octyl) on bare Ir(111)", "method": "Plane-wave PAW DFT in VASP 6.6.1, at 0 K with no vibrations. rev-vdW-DF2 relaxed the structures, and r²SCAN+rVV10, optB88-vdW and BEEF-vdW are single points on those. The three vdW-DFs use VASP's recommended PAW datasets at 500 eV, and r²SCAN+rVV10 harder ones at 600 eV. The single points have real-space projectors, a dipole correction and on a metal a finer mesh of k-points than the relaxations. Smearing is Gaussian, of 0.15 eV on a metal and otherwise 0.03, and energies are extrapolated to none. At each density, rigid molecules with extended chains were packed from random starts, the learned potential PET-MAD-S with D3 relaxed and varied the best of those, and DFT relaxed the lowest few. The free molecule is the lowest of up to four conformers, with its chain extended.", "known_errors": "This kind of calculation missed our marks against measured monolayers, each of which was compared at its measured density, or else at the one with the lowest energy per molecule. For 33 layers the change of work function was off by 0.5 to 0.6 eV (69 to 87%, by the functional), mostly too negative, which is about as poor as guessing one value. Only 8 of those were measured from a clean face, and there rev-vdW-DF2 was off by 0.4 eV (56%). The tilts of 22 were off by 23° (109%), mostly too large. The thicknesses of 13 were off by 18%, and the densities of 18 by 19%, both mostly too small. The energies are unchecked. A second, harder search of 55 random layers found a packing over 0.1 eV lower for 3 of them, by up to 0.3 eV (16%). It moved their changes of work function, which depend strongly on the packing, by about 0.14 eV (12%) on average, and by up to 1.6 eV. Finer k-points moved 16 layers' energies by at most 0.02 eV (0.3% on average). The layer is a perfect crystal with at most three molecules in its cell, on a flat face. So small a cell can space the heads unevenly, which overstates a layer's crowding. A real layer has disordered chains, domains and pinholes, and may rebuild the face, as thiolates do on Cu, Ag and Au by binding adatoms. The search started from the stated form of the head, with acidic protons free to move, so another form may be lower. No barrier to forming the layer, or to its falling apart, was calculated. The energies leave out the entropy that a gas loses on binding, and any solvent, so they don't by themselves say which density forms. ", "face": {"name": "bare Ir(111)", "made": "The slab was cut from the bulk crystal, with 4 atomic layers. The lowest 2 are held at the bulk's places. It keeps the lattice constants of r²SCAN+rVV10, and was relaxed again in each layer's own cell."}, "molecule": {"formula": "C₈H₁₈S", "smiles": "SCCCCCCCC", "R": "octyl"}, "equation": "R–SH → RS* + ½ H₂", "notation": "* marks what is on the face, and a negative energy is downhill from the clean face and the gas. A tilt is from the face's normal, and the thickness runs from the clean face's highest atom to each molecule's highest, both other than H, and is averaged over the cell's molecules. The change of work function is that of the vacuum level over the face, against that under the slab.", "layers": [{"molecules_per_nm²": 5.24, "area_per_molecule_Å²": 19.1, "molecules_in_the_cell": 1, "k_points": "10×10", "energy_of_the_equation_per_molecule_eV": {"rev-vdW-DF2": -2.19, "r²SCAN+rVV10": -2.32, "optB88-vdW": -2.37, "BEEF-vdW": -1.79}, "energy_per_area_in_rev-vdW-DF2_eV_per_nm²": -11.5, "change_of_work_function_eV": {"rev-vdW-DF2": -2.36, "r²SCAN+rVV10": -2.34, "optB88-vdW": -2.31, "BEEF-vdW": -2.19}, "work_function_of_the_clean_slab_eV": {"rev-vdW-DF2": 5.79, "r²SCAN+rVV10": 5.64, "optB88-vdW": 5.77, "BEEF-vdW": 5.72}, "tilt_of_each_tail_degrees": [4], "thickness_Å": 12.2, "gauche_bonds_within_the_cell's_tails": 0, "each_molecule's_bonds_to_the_face_Å": ["S–Ir 2.35, S–Ir 2.35, S–Ir 2.91"], "packings_relaxed_with_the_potential": 52, "DFT's_other_packings_above_it_eV_per_molecule": [0.0, 0.01]}, {"molecules_per_nm²": 4.49, "area_per_molecule_Å²": 22.3, "molecules_in_the_cell": 2, "k_points": "5×9", "energy_of_the_equation_per_molecule_eV": {"rev-vdW-DF2": -2.35, "r²SCAN+rVV10": -2.5, "optB88-vdW": -2.52, "BEEF-vdW": -1.8}, "energy_per_area_in_rev-vdW-DF2_eV_per_nm²": -10.5, "change_of_work_function_eV": {"rev-vdW-DF2": -2.12, "r²SCAN+rVV10": -2.09, "optB88-vdW": -2.06, "BEEF-vdW": -1.95}, "work_function_of_the_clean_slab_eV": {"rev-vdW-DF2": 5.79, "r²SCAN+rVV10": 5.64, "optB88-vdW": 5.77, "BEEF-vdW": 5.72}, "tilt_of_each_tail_degrees": [38, 38], "thickness_Å": 10.1, "gauche_bonds_within_the_cell's_tails": 0, "each_molecule's_bonds_to_the_face_Å": ["S–Ir 2.34, S–Ir 2.34", "S–Ir 2.34, S–Ir 2.37, S–Ir 2.95"], "packings_relaxed_with_the_potential": 80, "DFT's_other_packings_above_it_eV_per_molecule": [0.04, 0.05]}, {"molecules_per_nm²": 3.93, "area_per_molecule_Å²": 25.5, "molecules_in_the_cell": 1, "k_points": "9×9", "energy_of_the_equation_per_molecule_eV": {"rev-vdW-DF2": -2.4, "r²SCAN+rVV10": -2.55, "optB88-vdW": -2.59, "BEEF-vdW": -1.87}, "energy_per_area_in_rev-vdW-DF2_eV_per_nm²": -9.4, "change_of_work_function_eV": {"rev-vdW-DF2": -2.0, "r²SCAN+rVV10": -1.97, "optB88-vdW": -1.95, "BEEF-vdW": -1.84}, "work_function_of_the_clean_slab_eV": {"rev-vdW-DF2": 5.78, "r²SCAN+rVV10": 5.63, "optB88-vdW": 5.77, "BEEF-vdW": 5.72}, "tilt_of_each_tail_degrees": [47], "thickness_Å": 9.0, "gauche_bonds_within_the_cell's_tails": 0, "each_molecule's_bonds_to_the_face_Å": ["S–Ir 2.34, S–Ir 2.35, S–Ir 2.98"], "packings_relaxed_with_the_potential": 56, "DFT's_other_packings_above_it_eV_per_molecule": [0.02, 0.09]}], "between_the_densities": {"molecules_per_nm²_with_the_lowest_energy_per_molecule": {"rev-vdW-DF2": 3.93, "r²SCAN+rVV10": 3.93, "optB88-vdW": 3.93, "BEEF-vdW": 3.93}, "one_density_is_within_0.05_eV_of_the_lowest_in_every_method": true, "energy_of_each_added_molecule_eV": {"from 3.93 to 4.49 per nm²": {"rev-vdW-DF2": -2.0, "r²SCAN+rVV10": -2.1, "optB88-vdW": -2.1, "BEEF-vdW": -1.4}, "from 4.49 to 5.24 per nm²": {"rev-vdW-DF2": -1.3, "r²SCAN+rVV10": -1.2, "optB88-vdW": -1.4, "BEEF-vdW": -1.7}}, "note": "An added molecule's energy is a small difference between two layers, which magnifies their errors several times."}, "structure_of_one_layer": {"molecules_per_nm²": 4.49, "cell_Å": [[-9.488, -2.348, 0.0], [0.0, -4.695, 0.0], [0.0, 0.0, 36.0]], "atoms_Å": ["Ir -2.71 -3.13 1.00 held", "Ir -1.36 -3.91 3.21 held", "Ir 0.00 -4.68 5.44", "Ir -8.10 -3.15 7.72", "Ir 0.00 -3.13 1.00 held", "Ir -8.13 -6.26 3.21 held", "Ir -6.79 -2.36 5.42", "Ir -5.45 -3.17 7.59", "Ir -1.36 -0.78 1.00 held", "Ir 0.00 -1.57 3.21 held", "Ir -8.14 -4.69 5.41", "Ir -6.75 -5.51 7.57", "Ir -6.78 -5.48 1.00 held", "Ir -5.42 -1.57 3.21 held", "Ir -4.06 -2.35 5.42", "Ir -2.71 -3.12 7.73", "Ir -8.13 -3.13 1.00 held", "Ir -6.78 -3.91 3.21 held", "Ir -5.41 -4.70 5.42", "Ir -4.09 -5.48 7.71", "Ir -5.42 -3.13 1.00 held", "Ir -4.07 -3.91 3.21 held", "Ir -2.72 -4.68 5.44", "Ir -1.35 -0.73 7.58", "Ir -4.07 -5.48 1.00 held", "Ir -2.71 -1.57 3.21 held", "Ir -1.36 -2.34 5.44", "Ir 0.01 -3.13 7.71", "S -8.86 0.43 9.62", "C -7.59 -0.49 10.60", "C -6.76 0.42 11.49", "C -5.98 -0.41 12.52", "C -5.12 0.43 13.46", "C -4.43 -0.40 14.54", "C -3.57 0.42 15.50", "C -2.88 -0.43 16.57", "C -2.05 0.40 17.55", "H -6.93 -1.08 9.91", "H -8.18 -1.21 11.18", "H -7.42 1.13 12.02", "H -6.07 1.02 10.87", "H -5.34 -1.14 11.98", "H -6.69 -1.01 13.11", "H -5.76 1.20 13.95", "H -4.37 0.99 12.88", "H -5.19 -0.96 15.11", "H -3.79 -1.17 14.05", "H -2.81 0.98 14.93", "H -4.20 1.18 15.99", "H -2.24 -1.18 16.07", "H -3.64 -1.01 17.13", "H -2.68 1.12 18.10", "H -1.54 -0.24 18.29", "H -1.27 0.98 17.02", "S -3.63 -2.05 9.63", "C -2.52 -1.05 10.72", "C -1.91 -1.89 11.84", "C -1.03 -1.02 12.74", "C -0.30 -1.82 13.82", "C 0.57 -0.94 14.73", "C 1.28 -1.72 15.83", "C 2.15 -0.85 16.74", "C 2.87 -1.65 17.83", "H -3.17 -0.25 11.11", "H -1.74 -0.58 10.10", "H -1.31 -2.71 11.40", "H -2.71 -2.37 12.44", "H -1.65 -0.24 13.21", "H -0.29 -0.50 12.11", "H 0.33 -2.60 13.35", "H -1.04 -2.36 14.44", "H 1.32 -0.41 14.11", "H -0.06 -0.15 15.19", "H 0.53 -2.26 16.45", "H 1.91 -2.51 15.37", "H 1.51 -0.07 17.21", "H 2.89 -0.30 16.12", "H 3.53 -2.41 17.39", "H 3.48 -1.00 18.47", "H 2.14 -2.17 18.48"]}, "run_times": ["rev-vdW-DF2 relaxation of a molecule in VASP, with the learned potential PET-MAD-S choosing the steps, 2 runs (27 atoms): 268 to 273 s each on 32 vCPUs (AMD EPYC).", "single points of a molecule in VASP, in rev-vdW-DF2, optB88-vdW, BEEF-vdW (27 atoms): 271 s on 32 vCPUs (AMD EPYC).", "single points of a molecule in VASP, in r²SCAN+rVV10 (27 atoms): 659 s on 32 vCPUs (AMD EPYC).", "rev-vdW-DF2 relaxation of a molecule in VASP, with the learned potential PET-MAD-S choosing the steps (2 atoms): 160 s on 8 vCPUs (AMD EPYC).", "single points of a molecule in VASP, in rev-vdW-DF2, optB88-vdW, BEEF-vdW (2 atoms): 206 s on 8 vCPUs (AMD EPYC).", "single points of a molecule in VASP, in r²SCAN+rVV10 (2 atoms): 183 s on 8 vCPUs (AMD EPYC).", "search over packings with the learned potential PET-MAD-S and D3, 2 runs (38 to 42 atoms): 169 to 207 s each on 16 vCPUs (Intel Xeon).", "rev-vdW-DF2 relaxation in VASP, with the learned potential PET-MAD-S choosing the steps, 13 runs (12 to 42 atoms): 591 to 3,498 s each on 16 vCPUs (AMD EPYC, Intel Xeon).", "single points in VASP, in rev-vdW-DF2, optB88-vdW, BEEF-vdW, 7 runs (12 to 42 atoms): 1,038 to 2,884 s each on 16 vCPUs (AMD EPYC).", "single points in VASP, in r²SCAN+rVV10, 6 runs (12 to 80 atoms): 1,358 to 6,186 s each on 32 vCPUs (AMD EPYC).", "single points in VASP, in rev-vdW-DF2, with spin, 2 runs (38 to 42 atoms): 601 to 742 s each on 16 vCPUs (AMD EPYC).", "search over packings with the learned potential PET-MAD-S and D3 (80 atoms): 433 s on 32 vCPUs (AMD EPYC).", "rev-vdW-DF2 relaxation in VASP, with the learned potential PET-MAD-S choosing the steps, 3 runs (80 atoms): 4,076 to 6,023 s each on 32 vCPUs (AMD EPYC).", "single points in VASP, in rev-vdW-DF2, optB88-vdW, BEEF-vdW (80 atoms): 3,290 s on 32 vCPUs (AMD EPYC).", "single points in VASP, in rev-vdW-DF2, with spin (80 atoms): 1,447 s on 32 vCPUs (AMD EPYC)."]}